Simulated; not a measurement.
{"property": "nucleation of a metal on a surface: a small cluster, flat against heaped", "metal": "Ag", "atoms": 4, "substrate": "monolayer h-BN", "series": ["Ag clusters on monolayer h-BN, by the number of atoms", "Clusters of 4 atoms on monolayer h-BN, by the metal", "Clusters of 4 Ag atoms, by the substrate"], "slab": "It's one free-standing layer. Its cell has 50 atoms.", "method": "Plane-wave PAW DFT, with a dipole correction, a 2×2 k-mesh and 0.03 eV of Gaussian smearing, from which the energies are extrapolated to none. r²SCAN+rVV10 (cutoff 510 eV) chose the structures. PBEsol (510 eV) and rev-vdW-DF2 (510 eV) relaxed those again wherever they give a value, with no wider search. Each of these has its own lattice constant. HSE06+D3(BJ) (510 eV) gives single points on r²SCAN+rVV10's structures. In the DFT code each final energy had a search for lower electronic states with collinear spins, which doesn't try every magnetic order. There is no spin–orbit, zero-point or thermal term, and no vibrations were calculated. The free atom is in each method's lowest state, which needn't be the real atom's.", "search": "The learned potentials PET-MAD-S v1.6.0 and PET-OMat-S v1.0.0 (with D3) and a third one relaxed 450 random, grown and altered starts, and any that split or came within 4.3 Å of its periodic image was dropped. r²SCAN+rVV10 at 450 eV on a 1×1 k-mesh shifted off Γ began to relax 18 of their low structures, and went on with 10, of which 8 had the full settings. A potential also chose some of the relaxations' steps, but every structure here ends on DFT's own forces (at most 0.06 eV/Å, or 0.08 in the other relaxed methods).", "definitions": "A cluster is heaped if an atom sits on top of others, or stands over 1.2 Å above one and clearly further from the slab, so an upright one counts. Any other is called flat, and can be tilted, puckered or even three-dimensional. Either may be a saddle. One under which a bond of the slab has parted counts apart, as reacted. Reactions, alloying and defects weren't searched for. But for their difference, the energies are of the lower of flat and heaped, and a positive binding is a gain.", "known_errors": "This method missed our own marks against measurements. In r²SCAN+rVV10, dimers' binding on metals had a median error of 47% (0.09 eV; always guessing the measured median gives 34%), too strong in 6 of 14, with the right sign in 10 of 11 changes over 0.1 eV. Lone atoms' binding, nearly all on metals, had a median error of 26% (0.53 eV; always guessing the measured median gives 15%), too strong in 21 of 26, with the right sign in 48 of 62 changes over 0.1 eV. Whether the flat cluster of six is the lower gave the observed wetting in 50 of 59 pairs, and wrongly said 'wets' in 9 and 'does not wet' in 0, while guessing that metals alone are wetted gets 50. No nitride, silica or passivated face was among these. A search of twice the effort from another seed, on 25 random pairs of this sort, ended over 0.1 eV lower for 8 of 129 structures and as much higher for 1 (by at most 1.2 eV, or 11% of that one's binding against free atoms). It found 6 forms that the first hadn't, and missed 3. With a denser mesh (and a metal one layer thicker) or a wider sheet, the binding per atom of 12 clusters of four against free atoms moved by at most 0.09 eV (2%). Heaped less flat moved by at most 0.11 eV (10% of its mean size), but for one case whose new search missed the lowest heap, by 2.0 eV.", "energies_eV": {"heaped less flat, for the whole cluster (positive if flat is lower)": {"r²SCAN+rVV10": -0.11, "rev-vdW-DF2": -0.15, "HSE06+D3(BJ)": -0.07}, "binding per atom, against lone adatoms": {"r²SCAN+rVV10": 1.19, "PBEsol": 1.35, "rev-vdW-DF2": 1.16, "HSE06+D3(BJ)": 1.08}, "binding of the last atom, against a lone adatom": {"r²SCAN+rVV10": 1.97, "PBEsol": 2.18, "rev-vdW-DF2": 1.94}, "energy per atom over the bulk metal": {"r²SCAN+rVV10": 1.69, "PBEsol": 1.61, "rev-vdW-DF2": 1.42}, "binding per atom, against free atoms": {"r²SCAN+rVV10": 1.48, "PBEsol": 1.48, "rev-vdW-DF2": 1.35, "HSE06+D3(BJ)": 1.31}, "binding against two clusters, of 2 and 2 atoms": {"r²SCAN+rVV10": 1.2, "PBEsol": 1.17, "rev-vdW-DF2": 0.98, "HSE06+D3(BJ)": 1.09}}, "agreement_on_the_sign": {"heaped less flat, for the whole cluster (positive if flat is lower)": "all 3 DFT methods agree", "binding per atom, against lone adatoms": "all 4 DFT methods agree"}, "changes_of_form": ["In PBEsol the flat cluster became heaped."], "structures_in_r²SCAN+rVV10": {"surface_cell_ang": [[12.5, 0.0], [6.25, 10.82]], "flat": {"shape": "planar", "raised_atoms": 0, "distances_between_neighbours_ang": [2.59, 2.7, 2.7, 2.7, 2.71], "each_atom's_nearest_in_the_slab_ang": ["B 3.33", "B 3.09, N 3.13, N 3.35, B 3.49", "B 3.19, N 3.28, N 3.39, B 3.62", "B 3.21"], "heights_over_the_clean_slab's_highest_atom_but_H_ang": [3.11, 2.94, 3.04, 3.11], "largest_move_of_a_slab_atom_but_H_ang": 0.12, "bader_charge_e": 0.05, "atoms'_Hirshfeld_moments_muB": [0.0, 0.0, 0.0, 0.0], "moment_of_the_cell_muB": 0.0, "highest_filled_and_lowest_empty_level_on_the_mesh_from_the_vacuum_eV": [-4.41, -3.41], "binding_within_the_cluster_lifted_off_and_frozen_eV": 5.03, "binding_of_that_frozen_cluster_to_the_slab_eV": 0.8, "distance_to_its_periodic_image_ang": 8.7, "atoms_from_its_middle_ang": ["Ag 2.06 -1.17 0.06", "Ag -0.64 -1.13 -0.11", "Ag 0.64 1.12 -0.01", "Ag -2.06 1.17 0.06"], "nearest_slab_atoms_ang": ["B -1.20 -0.67 -3.12", "N -1.19 -2.12 -3.03", "B 0.05 1.49 -3.12", "B -2.44 1.49 -3.11", "N 1.30 2.21 -3.04", "B 1.31 -0.68 -3.15", "N 0.06 0.05 -3.17", "N -2.45 0.05 -3.14", "N 1.31 -2.12 -3.14", "N 2.56 0.05 -3.14", "N -1.19 2.21 -3.13", "B 0.06 -2.84 -3.06"]}, "heaped": {"shape": "planar", "raised_atoms": 3, "distances_between_neighbours_ang": [2.57, 2.69, 2.69, 2.7, 2.7], "each_atom's_nearest_in_the_slab_ang": ["B 3.80", "N 2.38", "N 4.95", "B 3.83"], "heights_over_the_clean_slab's_highest_atom_but_H_ang": [3.74, 2.42, 4.99, 3.7], "largest_move_of_a_slab_atom_but_H_ang": 0.04, "bader_charge_e": -0.01, "atoms'_Hirshfeld_moments_muB": [0.0, 0.0, 0.0, 0.0], "moment_of_the_cell_muB": 0.0, "highest_filled_and_lowest_empty_level_on_the_mesh_from_the_vacuum_eV": [-4.31, -2.76], "binding_within_the_cluster_lifted_off_and_frozen_eV": 5.04, "binding_of_that_frozen_cluster_to_the_slab_eV": 0.9, "distance_to_its_periodic_image_ang": 8.6, "atoms_from_its_middle_ang": ["Ag 2.08 1.14 0.03", "Ag 0.01 0.00 -1.29", "Ag -0.01 0.00 1.28", "Ag -2.08 -1.14 -0.01"], "nearest_slab_atoms_ang": ["N 0.04 0.03 -3.68", "B -1.22 -0.70 -3.72", "B 1.31 -0.70 -3.72", "B 0.04 1.49 -3.72"]}}, "states_in_HSE06+D3(BJ)": {"flat": {"moment_of_the_cell_muB": 0.0, "highest_filled_and_lowest_empty_level_on_the_mesh_from_the_vacuum_eV": [-4.42, -3.08]}, "heaped": {"moment_of_the_cell_muB": 0.0, "highest_filled_and_lowest_empty_level_on_the_mesh_from_the_vacuum_eV": [-4.33, -2.48]}, "clean slab": {"band_edges_from_the_vacuum_on_a_3x3_mesh_through_Gamma_eV": [-6.57, -0.9]}, "D3's_part_of_heaped_less_flat_which_can_jump_with_coordination_eV": 0.25}, "beyond_DFT": "RPA single points on r²SCAN+rVV10's structures put the heaped cluster -0.13 eV from the flat one. They take PBEsol's orbitals without spin, a cutoff of 570 eV, a screening cutoff of 300 eV and the same k-mesh, and their convergence in those wasn't tested.", "lone_adatom": {"binding_against_the_free_atom_eV": {"r²SCAN+rVV10": 0.29, "PBEsol": 0.13, "rev-vdW-DF2": 0.19, "HSE06+D3(BJ)": 0.23}, "in_r²SCAN+rVV10": {"each_atom's_nearest_in_the_slab_ang": ["N 2.71, B 2.98, B 3.06"], "heights_over_the_clean_slab's_highest_atom_but_H_ang": [2.68], "largest_move_of_a_slab_atom_but_H_ang": 0.02, "bader_charge_e": 0.0, "atoms'_Hirshfeld_moments_muB": [0.8], "moment_of_the_cell_muB": 1.0, "highest_filled_and_lowest_empty_level_on_the_mesh_from_the_vacuum_eV": [-4.57, -3.28]}}, "free_atom's_unpaired_electrons": {"r²SCAN+rVV10": 1.0, "PBEsol": 1.0, "rev-vdW-DF2": 1.0, "HSE06+D3(BJ)": 1.0}, "bulk_metal_cohesive_energy_eV": {"r²SCAN+rVV10": 3.17, "PBEsol": 3.09, "rev-vdW-DF2": 2.77}, "clean_slab_in_r²SCAN+rVV10": {"band_edges_from_the_vacuum_on_a_3x3_mesh_through_Gamma_eV": [-6.04, -0.84]}, "other_runs": "Those of the lone adatom, the clean slab and the other references are in this pair's record of two atoms, and each smaller cluster's in its own.", "run_times": ["relaxations with a learned potential, and not DFT, 5 runs (54 atoms): 1 to 17 s each on one shared H100.", "search for a cluster's structures on the learned potential PET-MAD-S v1.6.0 (54 atoms): 162 s on 8 vCPUs (Intel Xeon).", "search for a cluster's structures on the learned potential PET-OMat-S v1.0.0 (54 atoms): 172 s on 8 vCPUs (AMD EPYC).", "r²SCAN+rVV10 points of a first look at a cluster, in the DFT code, 7 runs (54 atoms): 16 to 39 s each on 8 vCPUs (AMD EPYC).", "r²SCAN+rVV10 points of a first look at a cluster (first steps chosen on PET-MAD-S v1.6.0, corrected to them), in the DFT code, 4 runs (54 atoms): 39 to 46 s each on 8 vCPUs (AMD EPYC).", "r²SCAN+rVV10 points of a first look at a cluster (first steps chosen on PET-OMat-S v1.0.0, corrected to them), in the DFT code, 7 runs (54 atoms): 38 to 46 s each on 8 vCPUs (AMD EPYC).", "r²SCAN+rVV10 points that relax a cluster (first steps chosen on PET-OMat-S v1.0.0, corrected to them), in the DFT code, 5 runs (54 atoms): 17 to 36 s each on 8 vCPUs (AMD EPYC).", "r²SCAN+rVV10 points that relax a cluster, with the search for lower states (first steps chosen on PET-OMat-S v1.0.0, corrected to them), in the DFT code, 3 runs (54 atoms): 115 to 174 s each on 16 vCPUs (AMD EPYC).", "r²SCAN+rVV10 points that relax a cluster, with the search for lower states, in the DFT code, 5 runs (54 atoms): 73 to 422 s each on 16 vCPUs (AMD EPYC, Intel Xeon, Intel Xeon 6975P-C).", "r²SCAN+rVV10 points that relax a cluster, in the DFT code (54 atoms): 133 s on 8 vCPUs (AMD EPYC).", "PBEsol points that relax a cluster, with the search for lower states, in the DFT code, 3 runs (54 atoms): 34 to 107 s each on 16 vCPUs (AMD EPYC, Intel Xeon 6975P-C).", "rev-vdW-DF2 points that relax a cluster, with the search for lower states, in the DFT code, 2 runs (54 atoms): 36 to 54 s each on 16 vCPUs (AMD EPYC).", "HSE06+D3(BJ) single point of a cluster on its slab, with the search for lower states, in the DFT code, 2 runs (54 atoms): 584 to 593 s each on 32 vCPUs (AMD EPYC 9755).", "r²SCAN+rVV10 single points of a cluster lifted off its slab, with the search for lower states, in the DFT code, 2 runs (4 atoms): 46 to 76 s each on 8 vCPUs (AMD EPYC, AMD EPYC 9755).", "RPA single points on PBEsol's orbitals in the DFT code (54 atoms): 558 s on one H100."]}